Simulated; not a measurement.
{"property": "how strain changes a point defect's energies", "host": "wurtzite GaN", "formula": "GaN", "defect": "Ge on a site of Ga paired with O on a site of N", "symbol": "Ge_Ga–O_N", "method": "Plane-wave PAW DFT, in a supercell of 156 sites with one k-point away from Γ, Gaussian smearing of 0.01 eV and no symmetry, at 0 K and without vibrations, dispersion or spin–orbit coupling. Each charge starts from its own lowest site, structure and spin, which a search of many sites, rebonded shapes and random moves had found in r²SCAN and HSE06, without strain and with an older build. HSE06 relaxed the atoms to 0.005 eV/Å without strain, and to 0.01 at each strain of the series. DD-r²SCAN and r²SCAN each moved the atoms again, without strain. Each method has its own lattice and elastic constants, and its cutoff's middle is 510 eV in HSE06, 570 eV in DD-r²SCAN and 570 eV in r²SCAN. DD-r²SCAN is a dielectric-dependent global hybrid on r²SCAN, whose 18.4% of exact exchange is the inverse of r²SCAN's optical permittivity. G₀W₀ gives only the slope of the host's gap, on r²SCAN's orbitals and lattice and among 6×6×2 k-points, and warned that its gap or screening isn't converged. Each relaxed cell was searched for lower electronic states. A strained one starts from the unstrained structure and magnetic order, so another form may come lower under strain. Dipoles come from the stress less the perfect supercell's, averaged over the defect's own symmetry. Charged formation energies have Kumagai and Oba's correction, with r²SCAN's static permittivity and its slope in the strain. Their dipoles take the band edge's own slope, in place of the program's estimated offset.", "known_error": "Against measurements, and as a share of their mean size, HSE06 missed the volumes of 12 dopants in Si, Ge, GaAs and diamond by 20% on average, the pressure shifts of 16 levels in Si, Ge, GaAs and InP by 19%, and the traceless dipoles of 6 defects in Si and diamond by 26%, with every clear sign right. Most of those levels' shifts are largely the band's own. No other host was checked, and so no oxide or nitride.", "definitions": "Strain and stress are positive in tension. The conventional cell's a lies along x and its b in the plane of x and y, and tensors are listed as xx, yy, zz, yz, xz and xy. The elastic dipole is minus the formation energy's slope in the strain, with the atoms' chemical potentials fixed. The relaxation volume is that energy's slope in the pressure, where 1 Å³ is 6.24 meV/GPa. It's the crystal's change of volume at a fixed number of sites. An atom's listed neighbours are only its nearest, and may leave out bonds that are over about a tenth longer. A charged defect's values depend on where its electrons go, and have the Fermi level tied to the valence band's top unless they name the conduction band. Where a strain splits either edge, dipoles and slopes take its mean, while the series takes the highest valence state and the lowest conduction one. Under biaxial strain the crystal is a film on the named plane with a free face, and under uniaxial stress a bar along the named direction with free sides, both by linear elasticity. Slopes are for the printed orientation under each equivalent plane or direction. The series takes at each sign the one that lowers the energy most, as if the defect could turn. Each charge is oriented and turned by itself, so the difference of two charges' printed slopes needn't be a level's. The values hold only for the printed form and its copies under the host's symmetry. Any form on an unlike site or along an unlike bond (basal instead of along c, or the reverse) wasn't strained, though it can lie close in energy and have slopes of the other sign.", "notes": ["At the charge +2: In the search this pair lay above its separated parts at every Fermi level, so it isn't bound, and would last only while they can't move."], "host_crystal": {"space_group": "P6_3mc", "a_b_c_Å": {"HSE06": [3.185, 3.185, 5.178], "DD-r²SCAN": [3.171, 3.171, 5.157], "r²SCAN": [3.184, 3.184, 5.184]}, "volume_per_atom_Å3": {"HSE06": 11.37, "DD-r²SCAN": 11.23, "r²SCAN": 11.38}, "bulk_modulus_GPa": {"HSE06": 199, "DD-r²SCAN": 209, "r²SCAN": 196}, "elastic_constants_in_HSE06_GPa": {"C11": 368, "C12": 134, "C13": 96, "C33": 402, "C44": 101, "C66": 117}, "band_gap_eV": {"HSE06": 3.22, "DD-r²SCAN": 3.81, "r²SCAN": 2.37}, "gap_under_pressure_meV_per_GPa": {"HSE06": 38.6, "DD-r²SCAN": 37.6, "r²SCAN": 35.7, "G₀W₀": 46.2}, "dipole_to_add_per_unit_charge_for_the_conduction_band_in_HSE06_eV": [5.9, 5.9, 11.2, 0.0, 0.0, 0.0]}, "states": [{"charge": 2, "net_spin_μB": 0, "structure_in_HSE06": {"point_group_within_0.1_Å": "3m", "in_words": "One Ge has 3 N at 1.85 Å and 1 O at 1.92 Å, and lies on a site of Ga, which in the perfect crystal has 4 neighbours at a mean 1.95 Å. One O has 1 Ge at 1.92 Å and 3 Ga at 2.10 Å, and lies on a site of N, which in the perfect crystal has 4 neighbours at a mean 1.95 Å.", "nearest_atoms_Å": ["Ge 0.00 0.00 -0.96", "O 0.00 0.00 0.96", "N 1.53 -0.89 -1.48", "N 0.00 1.77 -1.48", "N -1.54 -0.89 -1.48", "Ga 0.00 1.95 1.74", "Ga -1.69 -0.98 1.74", "Ga 1.69 -0.98 1.74"]}, "Bader_charges_and_volumes_in_HSE06": "Ge +2.17 e and 8.5 Å³; O -1.35 e and 13.0 Å³; the perfect host's Ga +1.69 e and 9.1 Å³; the perfect host's N -1.69 e and 13.7 Å³", "elastic_dipole_eV": {"HSE06": [3.4, 3.4, -2.6, 0.0, 0.0, 0.0], "DD-r²SCAN": [3.5, 3.5, -2.9, 0.0, 0.0, 0.0], "r²SCAN": [4.3, 4.3, -2.1, 0.0, 0.0, 0.0]}, "relaxation_volume_Å3": {"HSE06": 1.1, "DD-r²SCAN": 1.0, "r²SCAN": 1.8}, "relaxation_volume_with_the_Fermi_level_at_the_conduction_band_Å3": {"HSE06": 13.5, "DD-r²SCAN": 13.1, "r²SCAN": 13.2}, "slopes_of_the_formation_energy": {"meV_per_%_of_biaxial_strain": {"(0 0 1)": {"HSE06": -82, "DD-r²SCAN": -83, "r²SCAN": -96}}, "meV_per_%_of_strain_under_uniaxial_stress": {"[1 0 0], [1 1 0], [0 1 0]": {"HSE06": -28, "DD-r²SCAN": -28, "r²SCAN": -32}}}}, {"charge": 0, "net_spin_μB": 0, "structure_in_HSE06": {"point_group_within_0.1_Å": "m", "in_words": "One O has 3 Ga at 1.87 to 1.89 Å, and lies 0.86 Å from a site of N, which in the perfect crystal has 4 neighbours at a mean 1.95 Å. One Ge has 3 N at 1.99 Å, and lies on a site of Ga, which in the perfect crystal has 4 neighbours at a mean 1.95 Å.", "nearest_atoms_Å": ["O 1.10 -0.64 -0.50", "Ge -1.10 0.64 0.49", "Ga 0.49 -0.28 -2.23", "Ga 2.10 0.65 0.45", "Ga 0.48 -2.15 0.45", "N -1.24 2.52 -0.13", "N -2.80 -0.19 -0.13", "N -1.25 0.72 2.47"]}, "Bader_charges_and_volumes_in_HSE06": "O -1.37 e and 11.6 Å³; Ge +1.14 e and 14.6 Å³", "elastic_dipole_eV": {"HSE06": [9.2, 4.6, 2.8, 2.0, -3.5, -4.0], "DD-r²SCAN": [9.5, 4.7, 2.8, 2.1, -3.6, -4.2], "r²SCAN": [9.3, 4.8, 3.1, 1.9, -3.3, -3.9]}, "relaxation_volume_Å3": {"HSE06": 4.5, "DD-r²SCAN": 4.3, "r²SCAN": 4.7}, "slopes_of_the_formation_energy": {"meV_per_%_of_biaxial_strain": {"(0 0 1)": {"HSE06": -124, "DD-r²SCAN": -128, "r²SCAN": -127}}, "meV_per_%_of_strain_under_uniaxial_stress": {"[1 0 0], [0 1 0]": {"HSE06": -72, "DD-r²SCAN": -75, "r²SCAN": -73}, "[1 1 0]": {"HSE06": 18, "DD-r²SCAN": 21, "r²SCAN": 17}}}}], "levels": [{"transition": "(+2/0)", "notes": ["These charges' lowest forms are different centres, on unlike sites, along unlike axes or with their parts exchanged. So this level and its shifts hold only if the defect can move from one to the other."], "above_the_valence_band_eV": {"HSE06": 2.63, "DD-r²SCAN": 2.88, "r²SCAN": 2.03}, "growth_of_its_distance_from_the_valence_band_meV_per_GPa": {"HSE06": 10, "DD-r²SCAN": 10, "r²SCAN": 9}, "growth_of_its_distance_from_the_conduction_band_meV_per_GPa": {"HSE06": 28, "DD-r²SCAN": 27, "r²SCAN": 27}}], "agreement_of_the_methods": "Each of the defect's volumes and slopes has 3 methods. Of the 10 that aren't close to zero, they agree on every sign, and their range is a median 10% of the largest size. They agree on the order of the charges' volumes.", "series_in_HSE06": {"hydrostatic_pressure": {"volume_change_%": [-1.5, 0.0, 1.5], "pressure_GPa": [3.09, 0.0, -2.88], "band_gap_eV": [3.341, 3.225, 3.11], "charge_+2": {"change_in_formation_energy_meV": [21, 0, -22], "the_same_at_the_conduction_band_meV": [253, 0, -252], "mean_distance_from_Ge_to_its_3_nearest_N_Å": [1.841, 1.848, 1.856], "mean_distance_from_O_to_its_1_nearest_Ge_Å": [1.913, 1.918, 1.924]}, "charge_0": {"change_in_formation_energy_meV": [82, 0, -84], "mean_distance_from_O_to_its_3_nearest_Ga_Å": [1.875, 1.883, 1.891], "mean_distance_from_Ge_to_its_3_nearest_N_Å": [1.976, 1.988, 2.0]}, "(+2/0)_between_different_centres_above_the_valence_band_eV": [2.659, 2.629, 2.598]}, "biaxial_strain_on_(0 0 1)": {"strain_%": [-2.0, -1.0, 0.0, 1.0, 2.0], "stress_GPa": [-9.77, -4.71, 0.0, 4.37, 8.4], "volume_change_per_unit_strain": 1.52, "band_gap_eV": [3.321, 3.282, 3.225, 3.094, 2.944], "rise_of_the_valence_top_beyond_its_mean_slope_meV": [15, 4, 0, 62, 137], "charge_+2": {"change_in_formation_energy_meV": [178, 86, 0, 37, 93], "the_same_at_the_conduction_band_meV": [370, 200, 0, -225, -469], "mean_distance_from_Ge_to_its_3_nearest_N_Å": [1.828, 1.838, 1.848, 1.859, 1.869], "mean_distance_from_O_to_its_1_nearest_Ge_Å": [1.923, 1.921, 1.918, 1.914, 1.909]}, "charge_0": {"change_in_formation_energy_meV": [203, 114, 0, -132, -278], "mean_distance_from_O_to_its_3_nearest_Ga_Å": [1.873, 1.877, 1.883, 1.888, 1.895], "mean_distance_from_Ge_to_its_3_nearest_N_Å": [1.965, 1.976, 1.988, 1.999, 2.01]}, "(+2/0)_between_different_centres_above_the_valence_band_eV": [2.641, 2.643, 2.629, 2.544, 2.444]}, "uniaxial_stress_along_[1 0 0]_unless_another_is_named": {"strain_%": [-1.0, 0.0, 1.0], "stress_GPa": [-3.15, 0.0, 3.02], "volume_change_per_unit_strain": 0.52, "band_gap_eV": [3.206, 3.225, 3.166], "rise_of_the_valence_top_beyond_its_mean_slope_meV": [39, 0, 36], "charge_+2": {"change_in_formation_energy_meV": [104, 0, 42], "the_same_at_the_conduction_band_meV": [66, 0, -76], "mean_distance_from_Ge_to_its_3_nearest_N_Å": [1.845, 1.848, 1.852], "mean_distance_from_O_to_its_1_nearest_Ge_Å": [1.92, 1.918, 1.917]}, "charge_0": {"direction": ["[1 1 0]", null, "[1 0 0]"], "change_in_formation_energy_meV": [-20, 0, -77], "mean_distance_from_O_to_its_3_nearest_Ga_Å": [1.877, 1.883, 1.883], "mean_distance_from_Ge_to_its_3_nearest_N_Å": [1.983, 1.988, 1.991]}, "(+2/0)_between_different_centres_above_the_valence_band_eV": [2.567, 2.629, 2.57]}}, "run_times": ["HSE06 relaxation and search for lower states of the perfect supercell, in the DFT code (156 atoms): 30 s on one H200.", "HSE06 relaxation and search for lower states, in the DFT code, 2 runs (156 atoms): 30 to 31 s each on one H100.", "HSE06 relaxations and searches for lower states under strain of the perfect supercell, in the DFT code, 3 runs (156 atoms): 46 to 88 s each on one H200.", "HSE06 relaxations and searches for lower states under strain, in the DFT code, 2 runs (156 atoms): 197 to 209 s each on one H100.", "HSE06 relaxations and searches for lower states under strain of the perfect supercell, in the DFT code (156 atoms): 52 s on one H100.", "DD-r²SCAN relaxation and search for lower states of the perfect supercell, in the DFT code (156 atoms): 40 s on one H200.", "DD-r²SCAN relaxation and search for lower states, in the DFT code, 2 runs (156 atoms): 41 s each on one H100.", "r²SCAN relaxation and search for lower states of the perfect supercell, in the DFT code (156 atoms): 181 s on 8 vCPUs (AMD EPYC).", "r²SCAN relaxation and search for lower states, in the DFT code, 2 runs (156 atoms): 181 to 389 s each on 8 vCPUs (AMD EPYC, Intel Xeon)."]}